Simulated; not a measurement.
{"formula": "Ca5Sb2P", "space_group": "Pnma", "property": "band gap", "method": {"name": "HSE06, without phonons or spin–orbit coupling, but for the values that name the coupling", "program": "dft", "known_error": "We have no test on such magnets, and in our tests on 44 magnetic insulators of 3d metals HSE06 missed the measured gap by 0.7 eV on average."}, "notes": ["HSE06's band edges were sought on its k-mesh, at points where the ground state's bands lie at or near their edges, and where its own levels pointed to a narrower gap. So a place that symmetry doesn't fix is usually taken from those bands, and is only rough.", "That is with the moments along c, and is only an estimate, since a magnet's band edges may be other states in the two methods.", "Coordinates of k are in the reciprocal axes of the conventional cell.", "The remaining notes are on the crystal's structure and ground state.", "r²SCAN+rVV10 can choose the wrong magnetic order, or give one to a crystal that really has none."], "structure": {"cell": {"a": 12.286, "b": 9.208, "c": 8.056}, "sites": [["Ca", "4c", 0.0026, 0.25, 0.0455], ["Ca", "4c", 0.2136, 0.25, 0.3364], ["Ca", "4c", 0.2962, 0.25, 0.8655], ["Ca", "8d", 0.0706, 0.0377, 0.6855], ["Sb", "8d", 0.1712, 0.5116, 0.0698], ["P", "4c", 0.4853, 0.25, 0.074]], "relaxed_in": "r²SCAN+rVV10", "starting_structure": "a guess, made by putting other elements into another crystal's structure, and relaxing or resizing it with learned potentials"}, "values": {"band_gap_eV": 0.81, "gap_type": "indirect", "valence_top_at": "near k = (0.5, 0.38, 0.5)", "conduction_bottom_at": "Γ", "least_direct_gap_eV": 1.06, "least_direct_gap_at": "near k = (0, 0.15, 0.14)", "band_gap_with_spin_orbit_eV": 0.8}, "ground_state": {"method": "r²SCAN+rVV10", "program": "dft", "energy_above_hull_meV_per_atom": 0, "band_gap_eV": 0.59, "band_gap_with_spin_orbit_eV": 0.59, "magnetic_order": "antiferromagnetic"}, "notes_on_the_results": {"notes": ["The gap with spin–orbit coupling is HSE06's, less the 0.01 eV that the coupling takes from the gap in r²SCAN+rVV10 on this structure.", "The remaining notes are on the crystal's structure and ground state.", "Each spin is spread over several atoms or lies between them. The spin density's absolute value adds up to 0.94 μB per formula unit, and the moments within atomic spheres, without their signs, to 0.23. The state that counts as parallel spins has a net moment of 1.00 μB per formula unit.", "Another opposed order of its spins, which wasn't relaxed, may lie as low, and would have somewhat different moments and bands."]}, "run_times": {"this_property": ["HSE06 single point with band energies (32 atoms, 8 k-points, bands at 6 k-points, spin-polarised): 2.6 min on 32 vCPUs (Intel Xeon)."]}}